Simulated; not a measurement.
{"capacitor": "A film of polar (Pca2₁) Hf₀.₅Zr₀.₅O₂ (111), 6 cation planes thick, at the polar bulk's lattice, between Rh(111) electrodes, polarised upwards, with one O vacancy just under cation plane 3 (by its place in the cubic fluorite), on a site that is fourfold in the bulk", "model": "It's a periodic stack at 0 K, which starts as one domain with abrupt, coherent interfaces, though the search may move their outermost anions. One slab of the electrode joins the film's top to the next image's bottom, which shorts the capacitor. The cell's area is 45.3 Å², each plane has 4 of the film's cations, and the electrodes are strained onto it. The alloy is one ordered arrangement, with the same composition in every layer, so its gap can differ from a random alloy's. Unless a change is named, the film starts stoichiometric, with each face ending in a whole plane of O, one for each outermost cation. Its polar axis is at about 55° to its normal. Polarisation is counted from the cubic fluorite's, with every O kept between its two planes of cations.", "method": "Plane-wave PAW DFT in VASP 6.6.1 at 520 eV, with 4 irreducible k-points, Gaussian smearing of 0.15 eV and no spin. For each face the learned potential PET-MAD proposed structures, from a basin-hopping search of the registry and the outermost atoms' places, at one orientation of the electrode. Where it found several low ones, they were ranked by three DFT steps each, in a film of 4 cation planes whose middle was held as in the bulk. The whole stack's atoms and its third cell vector were then relaxed in r²SCAN+rVV10, with PET-MAD proposing the steps. Every other method is a single point on that structure. In that relaxed stack PET-MAD tried 2 anions to take. After three DFT steps its best starts had 0.00 eV, 0.01 eV and 0.01 eV (from the unrelaxed site) over the one that was relaxed in r²SCAN+rVV10, as a neutral cell. The defect repeats every 45 Å² (2.2×10¹⁴ cm⁻²), with its nearest image 7.1 Å away. A defect can trade electrons with the electrodes, and a charged one is then a sheet of charge, which can cost more than a dilute one would. The O goes to O₂ at 0 K, with no zero-point energy or correction of the molecule's binding. Where atoms took each other's sites, the defect is given where it ended. The emptied site is carried with the cation planes beside it. The bands' shifts are those of the electrostatic potential at the cations. A barrier is the distance from the Fermi level to the film's band edge, extrapolated to its outermost cations along the straight line of the electrostatic potential at its middle's atoms, whose slope is the field. In a polar (001) fluorite that line is fitted with a tail from each face, which falls to 31% a plane, so its field is the one that the middle would have without the faces' distortions. r²SCAN+rVV10's edges are those of a crystal that repeats the film's middle, on a Γ-centred mesh and without spin–orbit coupling. A layer's offset is null where it lacks a fifth or more of the bulk's anions.", "known_errors": "These energies have no measured values to be checked against. Faces of nearly the same energy can have very different barriers, and the search can miss a lower one. Between HfO₂, Hf₀.₅Zr₀.₅O₂ and ZrO₂ on one electrode, beyond the usual shift between those films, 30% of the barriers differed by over 0.25 eV (14% of their mean), and the worst by 2.5 eV, which can reverse the change on switching. So such a difference may come from the face that was found, and not from the film or electrode.", "numerical_checks": "The relaxation took 6 DFT points, and left a largest force of 0.031 eV/Å. A single point with spin ended with moments of up to 0.12 µB, on Hf, and an energy 0.145 eV a cell lower.", "the_film's_bulk": {"lattice": "stress-free", "atoms_in_its_cell": 12, "that_cell's_r²SCAN+rVV10_edges_A": [5.245, 5.035, 5.057], "angles_deg": [90.0, 90.0, 90.0], "gaps_eV": {"r²SCAN+rVV10": 4.59, "PBEsol": 4.03, "LDA": 3.97, "RPBE": 4.14, "TASK": 5.33, "HSE06": 5.75}, "the_polar_phase's_r²SCAN+rVV10_polarisation_across_the_film_uC_per_cm2": 31.9, "its_PBEsol_optical_permittivity": 5.31}, "the_electrodes": {"crystal": "fcc Rh", "face": "Rh(111)", "r²SCAN+rVV10_bulk_a_b_c_A": [3.795, 3.795, 3.795], "principal_strains_to_fit_the_film_percent": [3.2, 0.5], "atomic_planes": 5, "atoms_in_its_first_plane": {"Rh": 7}}, "energy_to_make_it_eV": {"r²SCAN+rVV10": 6.55, "PBEsol": 5.98, "LDA": 6.49, "RPBE": 5.39, "the_methods_agree_in_sign": "yes", "PBEsol_on_a_finer_k-mesh": 5.98, "r²SCAN+rVV10_with_spin": 6.4}, "without_the_defect": {"outcome": "It stays polar, with 105% of the bulk's polarisation across its middle.", "r²SCAN+rVV10_barriers_at_the_bottom_and_top_eV": {"for_electrons": [2.06, 2.16], "for_holes": [2.53, 2.43]}, "r²SCAN+rVV10_upward_field_MV_per_cm": 0.7}, "r²SCAN+rVV10_surroundings": {"the_emptied_site": {"height_above_the_bottom_cation_plane_A": 5.14, "its_nearest_atoms_before_A": "Hf 2.11; Hf 2.14; Zr 2.23; Zr 2.24; O 2.51; O 2.53; O 2.54; O 2.63", "and_after_A": "Hf 2.12; Hf 2.19; Zr 2.26; Zr 2.32; O 2.39; O 2.41; O 2.47; O 2.58"}, "electrons_that_the_electrode's_own_atoms_gain_at_the_bottom_and_top_by_Bader": [0.13, 0.1], "cation_planes_from_the_bottom": {"height_A": [0.0, 2.97, 5.95, 8.9, 11.84, 14.77], "cations'_offset_above_their_layer's_anions_A": [0.1, 0.13, 0.21, 0.2, 0.2, 0.27], "that_offset_in_the_bulk_A": [0.17, 0.17, 0.17, 0.17, 0.17, 0.17], "states_at_the_Fermi_level_per_eV_and_cation": [0.059, 0.091, 0.42, 0.012, 0.005, 0.082], "cations'_mean_Bader_charge_e": [2.58, 2.64, 2.48, 2.67, 2.67, 2.53], "that_offset_without_the_defect_A": [0.14, 0.18, 0.18, 0.18, 0.17, 0.23], "the_defect's_shift_of_the_bands_against_the_Fermi_level_eV": [-0.14, -0.24, -0.23, -0.26, -0.14, -0.03]}}, "r²SCAN+rVV10_structure": {"formula": "O47Hf12Zr12Rh35", "cell_A": [[-3.486, 6.227, 0.0], [-7.27, 0.0, 0.0], [1.446, -2.618, 28.972]], "only_these_atoms_are_printed": "those within 4.5 Å of the defect", "the_emptied_site_x_y_z_A": [-6.77, 2.13, 5.14], "atoms_x_y_z_A": "O -6.90 2.93 1.01; O -0.58 0.35 1.77; O -4.57 3.70 2.03; O -1.82 3.18 2.31; Hf -3.51 2.04 2.81; Zr -7.22 2.07 2.86; O -5.44 1.14 2.96; Zr -8.59 5.23 3.08; Hf -5.09 5.32 3.14; O -6.87 4.02 3.65; O -1.62 1.22 3.89; O -3.15 5.07 3.94; O -4.05 2.54 4.72; O -8.00 5.86 5.03; O -5.28 5.35 5.28; O -8.87 3.30 5.70; Hf -6.96 4.19 5.84; Zr -3.45 4.25 5.88; Zr -1.38 1.20 5.99; Hf -5.08 1.27 6.10; O -6.87 0.11 6.42; O -5.21 3.34 6.79; O -3.19 1.05 6.91; O -7.56 4.70 7.69; O -8.03 1.80 7.95; O -5.31 1.26 8.22; Hf -6.99 0.10 8.74; Zr -4.86 3.35 8.93"}, "run_times": ["r²SCAN+rVV10 relaxation of the film's bulk crystal in VASP (12 atoms): 830 s on 32 vCPUs (AMD EPYC).", "r²SCAN+rVV10, PBEsol, LDA, RPBE, TASK band edges of the film's bulk crystal in VASP (12 atoms): 117 s on 32 vCPUs (AMD EPYC).", "HSE06 band edges of the film's bulk crystal in VASP (12 atoms): 3,415 s on 32 vCPUs (AMD EPYC).", "r²SCAN+rVV10 Berry phases and PBEsol optical permittivity of the film's bulk crystal in VASP (12 atoms): 938 s on 32 vCPUs (AMD EPYC).", "r²SCAN+rVV10 relaxation of an electrode's bulk crystal in VASP (4 atoms): 387 s on 16 vCPUs (AMD EPYC).", "r²SCAN+rVV10 relaxation and single points of a molecule in VASP (2 atoms): 313 s on 16 vCPUs (AMD EPYC).", "search for an interface's structure with the learned potential PET-MAD, 2 runs (71 atoms): 302 to 363 s each on 32 vCPUs (AMD EPYC).", "first relaxation of a capacitor with the learned potential PET-MAD, 7 runs (83 to 107 atoms): 12 to 28 s each on 8 vCPUs (AMD EPYC, Intel Xeon).", "r²SCAN+rVV10 relaxation of a capacitor in VASP, with steps from PET-MAD, 11 runs (83 to 107 atoms): 942 to 2,137 s each on 32 vCPUs (AMD EPYC, Intel Xeon).", "search for a defect's site with the learned potential PET-MAD (107 atoms): 124 s on 32 vCPUs (AMD EPYC).", "r²SCAN+rVV10 single point of a capacitor in VASP, with Bader charges by critic2, 2 runs (106 to 107 atoms): 720 to 1,090 s each on 32 vCPUs (Intel Xeon).", "PBEsol, LDA, RPBE single points of a capacitor in VASP, 2 runs (106 to 107 atoms): 893 to 1,217 s each on 32 vCPUs (AMD EPYC).", "PBEsol single point of a capacitor in VASP, 2 runs (106 to 107 atoms): 455 to 571 s each on 32 vCPUs (AMD EPYC, Intel Xeon).", "r²SCAN+rVV10 single point of a capacitor with spin in VASP, 2 runs (106 to 107 atoms): 2,887 to 4,910 s each on 32 vCPUs (Intel Xeon).", "TASK single point of a capacitor in VASP (107 atoms): 729 s on 32 vCPUs (Intel Xeon).", "r²SCAN+rVV10 band edges and Berry phase of a crystal that repeats the film's middle in VASP (12 atoms): 97 s on 32 vCPUs (AMD EPYC)."]}